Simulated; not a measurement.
{"property": "local vibrational modes of a defect", "host": "α-Al₂O₃", "formula": "Al2O3", "defect": "N on a site of O paired with a vacancy of Al", "symbol": "N_O–v_Al", "charge": "+4", "space_group_of_the_host": "R-3c", "series": ["Local modes of N on a site of O paired with another defect, in α-Al₂O₃", "Local modes of N_O–v_Al in α-Al₂O₃, by charge", "Local modes of N_O–v_Al(+4) across hosts"], "method": "Every value is calculated by DFT, and not measured, in the plane-wave PAW program VASP 6.6.1, and is in the meta-GGA r²SCAN unless it's under another method's name. The cell has 80 sites, on the lattice of r²SCAN in our DFT code, with one mean-value k-point, a cutoff of 500 eV and the PAW files Al, N_GW_new and O_GW_new. Its charge has a uniform background, and its forces no correction for that. Each run began with a rough one in PBEsol, from neutral atoms, whose mismatch in charge can set off a BRMIX warning there. The form and spin that it starts from were the lowest at this charge in HSE06, in a search of many sites, shapes and spins in our DFT code, on an earlier build, in which this charge is stable for some Fermi levels. That leaves out states whose carrier spreads into the host's bands. Such a search misses a lower form in about 4% of cases. r²SCAN relaxed that start, and moved the light atom (N#1) by ±0.02 Å along three axes. The other force constants began as the perfect supercell's in r²SCAN, with guessed springs for new bonds. Those that a local mode needs were then calculated, by further moves along it, until at least 95% of it lay along calculated moves. That analysis is by our own code. To compare methods, the screened hybrid HSE06 and the GGAs PBEsol and RPBE were each set to relax the defect in that cell, and to move it there along the highest of those modes, up to three (only the highest of a degenerate set), allowing for a small change in their shape. All keep that one lattice. Each method's own would change its values. There is no dispersion term, spin–orbit coupling, temperature or zero-point expansion of the lattice.", "lab_check": "For modes of heavier atoms, r²SCAN passed a check against 45 measured lines in semiconductors, with none in an oxide. It found no mode for one. Its harmonic values of the rest were 2.0% off on average and 9% at worst, and its changes between defects in one host were 8% off, with the right sign in 269 of the 270 that were over 3%. HSE06 was about 2% off, and PBEsol and RPBE 3 to 4% too low. Over both H and heavier atoms, 45 isotope shifts were 4.6% off. Most of the measured lines were read in abstracts, reviews and tables, and no mode in a gap of the host's bands was among them.", "known_error": "In 95 defects in oxides, nitrides and other crystals with wide gaps, a cell of about twice this size changed local modes by 0.5% on average and 2.6% at most, but for one that relaxed otherwise. A 2×2×2 k-mesh changed those of about 120 defects by 0.2% on average and 3% at most. Harder PAW files at 950 eV changed 115 defects' modes by 0.5% on average and 7% at most. Moving every atom changed three defects' by at most 0.2%. A mode near a band's edge can count as local in one cell and not in another, and one can be missed if it's weakly localised, above all in a gap, or if it lies mostly on a displaced neighbour. Under 1,000 cm⁻¹ HSE06's values, which come from its forces, are now and then rough. ", "definitions": "A local mode here lies outside the perfect crystal's phonon bands (over 1% above their top, or in a gap and 2.5% clear of them), and has at least 30% of its kinetic energy on the light atoms and their neighbours. The defect's other atoms may have modes of their own, which are given apart, and only where they were calculated and lie over 2% above the bands. The point group is that of the atoms within about 3 Å of the defect, to 0.05 Å. Modes that it makes degenerate are given as one, at their mean, since the cell's shape and its k-points can split them, and can lower the point group too. Wavenumbers are harmonic unless they're called anharmonic, and are for each element's commonest isotope. Whether a mode shows in infrared absorption or Raman scattering isn't calculated. A light atom's force constants and own wavenumbers are with every other atom held, along its three principal axes, and aren't lines of a spectrum. Its quartiles are those of the wavenumbers among which its kinetic energy along that axis is shared once all atoms move. Inside the host's bands these are rough, since they rest mostly on the perfect crystal's force constants, and are no sharp lines. A small v is a vacancy.", "notes": ["The defect's name may not fit its relaxed structure. The values are those of the structure that is given."], "structure_in_r²SCAN": {"shape": "One N lies 0.85 Å from a 6-fold site of Al, with 3 O at 1.20 to 1.33 Å. A 4-fold site of O is empty, 2.62 Å from the N. Of the host's other atoms, these have drawn apart: O–Al from 1.97 to 2.82 Å, O–Al from 1.97 to 2.62 Å and O–Al from 1.86 to 2.50 Å.", "point_group": "C1", "atoms_Å": {"N#1": "0.000 0.000 0.000", "O#2": "-1.040 -0.125 -0.580", "O#3": "1.034 0.495 -0.562", "O#4": "0.165 -0.690 1.125"}, "largest_force_left_eV/Å": 0.008}, "electrons_in_r²SCAN": {"net_spin_μB": 0, "least_gap_within_one_spin_at_the_k_point_eV": 1.51, "energies_of_other_net_spins_above_it_unrelaxed_eV": {"2 μB": 1.88}}, "top_of_the_host's_phonon_bands_in_r²SCAN": "877 cm⁻¹, from the force constants of a perfect cell of 190 sites. Those lack the long-range field of the longest longitudinal optical waves, which may lie higher, or in a gap. Without that field a gap among the optical bands can also close, and a mode in it then isn't listed.", "local_modes": [{"r²SCAN_wavenumber_cm⁻¹": 1598, "degeneracy": 1, "lies": "82% above the host's phonon bands", "motion": "It mainly stretches O#2–N#1.", "shares_of_its_kinetic_energy": {"N#1": 0.63, "O#2": 0.35}, "moves_for_a_longest_of_1": {"N#1": "0.92 0.14 0.36", "O#2": "-0.61 -0.06 -0.33", "O#3": "-0.12 -0.04 0.03", "O#4": "-0.06 -0.01 -0.02"}, "changes_of_bonds_with_those_moves": {"N#1–O#2": 1.69, "N#1–O#3": -0.76, "N#1–O#4": -0.37}, "direction_of_N#1's_move": "69° from the c axis", "isotopes_in_r²SCAN": [{"change": "¹⁵N in place of ¹⁴N at N#1", "wavenumber_cm⁻¹": 1564, "shift_cm⁻¹": -33.7}, {"change": "¹⁸O in place of ¹⁶O at O#2", "wavenumber_cm⁻¹": 1568, "shift_cm⁻¹": -30.5}], "by_method_cm⁻¹": {"r²SCAN": 1598, "HSE06": 1704, "PBEsol": 1555, "RPBE": 1524, "r²SCAN with harder PAW files at 950 eV": 1593}, "methods'_range_as_%_of_their_mean": 11.3}, {"r²SCAN_wavenumber_cm⁻¹": 1223, "degeneracy": 1, "lies": "39% above the host's phonon bands", "motion": "It mainly stretches O#3–N#1.", "shares_of_its_kinetic_energy": {"N#1": 0.65, "O#3": 0.23, "O#2": 0.06, "O#4": 0.02}, "moves_for_a_longest_of_1": {"N#1": "-0.36 -0.51 0.78", "O#2": "-0.18 0.05 -0.21", "O#3": "0.41 0.24 -0.30", "O#4": "0.04 0.11 -0.12"}, "changes_of_bonds_with_those_moves": {"N#1–O#2": 0.26, "N#1–O#3": 1.39, "N#1–O#4": -1.03}, "direction_of_N#1's_move": "39° from the c axis", "isotopes_in_r²SCAN": [{"change": "¹⁵N in place of ¹⁴N at N#1", "wavenumber_cm⁻¹": 1197, "shift_cm⁻¹": -26.3}, {"change": "¹⁸O in place of ¹⁶O at O#3", "wavenumber_cm⁻¹": 1208, "shift_cm⁻¹": -15.2}], "by_method_cm⁻¹": {"r²SCAN": 1223, "HSE06": 1365, "PBEsol": 1180, "RPBE": 1147, "r²SCAN with harder PAW files at 950 eV": 1227}, "methods'_range_as_%_of_their_mean": 17.8}, {"r²SCAN_wavenumber_cm⁻¹": 951, "degeneracy": 1, "lies": "8% above the host's phonon bands", "motion": "It mainly stretches O#4–N#1.", "shares_of_its_kinetic_energy": {"O#4": 0.35, "O#2": 0.22, "O#3": 0.22, "N#1": 0.15}, "moves_for_a_longest_of_1": {"N#1": "-0.28 0.17 -0.61", "O#2": "-0.73 -0.08 -0.31", "O#3": "0.72 0.32 -0.05", "O#4": "0.34 -0.39 0.86"}, "changes_of_bonds_with_those_moves": {"N#1–O#2": 0.27, "N#1–O#3": 0.62, "N#1–O#4": 1.61}, "isotopes_in_r²SCAN": [{"change": "¹⁵N in place of ¹⁴N at N#1", "wavenumber_cm⁻¹": 946, "shift_cm⁻¹": -5.0}], "by_method_cm⁻¹": {"r²SCAN": 951, "HSE06": 1079, "PBEsol": 917, "RPBE": 886, "r²SCAN with harder PAW files at 950 eV": 955}, "methods'_range_as_%_of_their_mean": 20.2}], "light_atoms_in_r²SCAN": [{"atom": "N#1", "neighbours_Å": {"O#2": 1.197, "O#3": 1.277, "O#4": 1.329}, "principal_axes": [{"axis": "-0.94 -0.18 -0.29", "force_constant_eV/Å²": 89.1, "own_wavenumber_cm⁻¹": 1316, "quartiles_cm⁻¹": [590, 1600, 1600]}, {"axis": "-0.18 -0.48 0.86", "force_constant_eV/Å²": 55.8, "own_wavenumber_cm⁻¹": 1041, "quartiles_cm⁻¹": [760, 1220, 1220]}, {"axis": "-0.29 0.86 0.42", "force_constant_eV/Å²": 15.4, "own_wavenumber_cm⁻¹": 546, "quartiles_cm⁻¹": [340, 530, 670]}]}], "bonds_by_method_Å": {"N#1–O#2": {"r²SCAN": 1.197, "HSE06": 1.187, "PBEsol": 1.207, "RPBE": 1.212, "r²SCAN with harder PAW files at 950 eV": 1.195}}, "host_crystal": {"primitive_cell_Å": ["-4.7596 0.0000 0.0000", "2.3798 -4.1219 0.0000", "-2.3798 1.3740 4.3321"], "supercell_matrices": {"80 sites": [[-2, -2, 0], [-2, 0, 0], [0, 0, -2]]}}, "run_times": ["r²SCAN relaxation, force constants and local modes, in VASP, in the small cell (79 atoms): 1,993 s on 16 vCPUs (AMD EPYC).", "HSE06 relaxation and displacements, in VASP, in the small cell (79 atoms): 3,535 s on 16 vCPUs (AMD EPYC).", "PBEsol relaxation and displacements, in VASP, in the small cell (79 atoms): 305 s on 16 vCPUs (AMD EPYC).", "RPBE relaxation and displacements, in VASP, in the small cell (79 atoms): 490 s on 16 vCPUs (AMD EPYC).", "r²SCAN relaxation and displacements, in VASP, in the small cell, with harder PAW files at 950 eV (79 atoms): 2,276 s on 16 vCPUs (Intel Xeon).", "r²SCAN single point at another spin, in VASP, in the small cell (79 atoms): 241 s on 16 vCPUs (AMD EPYC)."]}